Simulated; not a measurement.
{"formula": "NaLuPdO3", "space_group": "C2/m", "property": "Bader charges", "method": {"name": "r²SCAN, with Bader's analysis of the density", "program": "our DFT code", "known_error": "In our tests on over 100 crystals, our DFT code's and VASP's mean charges of an element differed by 0.01 e in the median, and by about 0.3 e at most, in perchlorates, where our DFT code's match a calculation with all the electrons."}, "notes": ["Sites are numbered by element in the order of the structure's list, and are given only where an element's atoms differ by 0.05 e or more.", "A Bader charge is not an oxidation state: in a salt it's usually smaller, and in an alloy it also counts how the atoms share the space.", "Our own script averages the atoms' charges, and gives any maximum of the density on a bond between two like atoms of a non-metal or metalloid to those atoms."], "caution": "The crystal's structure or ground state is in some doubt; see the notes after the results.", "values": {"mean_charges_e": {"Na": 0.88, "Lu": 2.19, "Pd": 0.76, "O": -1.27}, "charges_of_unlike_sites_e": {"O1": -1.18, "O2": -1.34, "O3": -1.3}, "mean_basin_volumes_Å3": {"Na": 8.3, "Lu": 12.1, "Pd": 16.0, "O": 13.4}}, "structure": {"cell": {"a": 12.6, "b": 3.819, "c": 6.594, "beta": 104.91}, "sites": [["Na", "4i", 0.1527, 0, 0.0728], ["Lu", "4i", 0.1504, 0, 0.5824], ["Pd", "4i", 0.4954, 0, 0.7568], ["O", "4i", 0.005, 0, 0.296], ["O", "4i", 0.3271, 0, 0.6437], ["O", "4i", 0.3397, 0, 0.2073]], "relaxed_in": "r²SCAN", "starting_structure": "a guess, made by putting other elements into a structure that a learned potential had relaxed, and scaling its cell"}, "ground_state": {"method": "r²SCAN", "program": "our DFT code", "energy_above_hull_meV_per_atom": 110, "magnetic_order": "none"}, "notes_on_the_results": {"notes": ["The remaining notes are on the crystal's structure and ground state.", "In our tests on compounds of Rh, Ir, Pd, Pt or Au with oxygen or a halogen, so narrow a gap in r²SCAN was typically 45 to 65% narrower than HSE06's, which may itself be too wide."]}, "run_times": {"this_property": ["Our DFT code, r²SCAN single point with Bader charges (12 atoms, 240 k-points): 57 s on 4 vCPUs (Intel Xeon)."]}}